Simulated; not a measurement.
{"reaction": "Ni(Me-amd)2 + OH → Ni(CH3NC(CH3)NCH2)(Me-amd) + H2O", "what": "Abstraction in the gas: OH takes H from C.", "abbreviations": {"Me-amd": "N,N'-dimethylacetamidinate, C4H9N2"}, "about": "One reaction of two uncharged molecules in the gas. The first is a precursor for atomic layer or chemical vapour deposition, a fragment of one or the product of its earlier exchanges, and the other a co-reactant, etchant, by-product or radical that it may meet. Such reactions run where doses overlap, and are only analogues of those on a surface. The reaction was listed by rule, so the same pair may react faster in another way, and its molecules may never have been made. Each is taken as a monomer, though some, such as BH3 and many of Al's, dimerise. Formulas show which atoms are joined, and no multiple bonds.", "method": {"program": "PySCF 2.15.1, in Gaussian basis sets with density fitting. Elements beyond Kr have scalar-relativistic core potentials, and lighter ones no relativity.", "search": "The learned potential OrbMol-v2 searched each molecule's shapes, conformers and spins. It sought the path from random guesses with the bonds half made, and by drawing the free molecules together, and followed each saddle down on both sides. Isomers of one complex are taken to interconvert freely.", "structures": "The lowest few forms of each molecule and the lowest path's saddles were relaxed in ωB97X-D3(BJ), in def2-TZVP with def2-SVP on C and H. So were that path's intermediates, and the reactants' complex and the deepest one where the potential binds them by over 34 kJ/mol, in one whole spin. That functional also gave the harmonic vibrations (by finite differences), the dipoles, the Mayer bond orders and the Hirshfeld charges, whose free atoms are spherical, spin-restricted Hartree–Fock ones.", "energies": "Single points on those structures in def2-TZVPD, with no counterpoise correction. ωB97M-V is the main method, and each molecule has the spin that is lowest in it. Open shells are unrestricted, and so is a singlet saddle, pair's complex or molecule with a partly filled d shell, where ωB97X-D3(BJ) finds that lower. Those states were tested for stability only in that functional, from which the others start. The d⁰ molecules of Cr, Ru and Os were tested too, unless a doubt says otherwise, but are taken as open shells only where all four functionals prefer that by 8 kJ/mol or more, since exact exchange favours it. Other singlet molecules are restricted and untested. r²SCAN has no exact exchange, and usually puts barriers too low. Spin–orbit coupling is left out, but for the levels of free O, OH and halogen atoms, which are from separate first-order PBE0 runs in our DFT code.", "thermal_terms": "Ideal gases at 1 bar, of rigid rotors with unscaled harmonic vibrations, each in one conformer. The entropy of modes under about 100 cm⁻¹ is damped by Grimme's formula. All the methods share these terms.", "rates": "Transition-state theory from the free reactants over each saddle, with Eckart's tunnelling. That is in series with their meeting, as hard spheres 5 Å across, and with the products' parting, by detailed balance with such a meeting (or for a single product, with its falling apart at kT/h). They're forward rates, in the limit of high pressure, with any complex in a steady state. An error of 10 kJ/mol changes one eightfold at 300 °C. The shared entropies' error can be tenfold too, and isn't in the spread."}, "known_errors": ["Against measurements on small molecules, ωB97M-V missed three of our five marks. Its reaction enthalpies are off by 7 kJ/mol on average (8%) in 27 cases with no transition metal, which passed, and by 20 (24%) in 14 with one, which missed. Its 16 rates of abstraction are off threefold on average, which passed. Its 12 other rates are off twentyfold, and their changes between like cases by 106%, which missed. The worst are its only two of transition metals: Ti(NMe2)4 with NH3 is ten million times too slow, for no known reason, and Fe(CO)4 with H2, which changes spin, 20,000 times too fast. Its 20 activation energies are off by 7 kJ/mol (42%), which missed. In that order CCSD(T), which lacks that Ti case, is off by 6%, 16%, elevenfold, eightfold and 21%. Four more cases have no calculated rate. Nearly all the rates are of silanes and germanes, and none is of Mo, W, Ru, Rh or Ir, nor of an exchange between centres, a silylation, an addition to an oxo or a transfer of O.", "In 47 random cases with a rate, most of them small, a separate search from other random starts gave one over ten times higher in 1 (2%), by 300,000 times, and over ten times lower in 2.", "DFT refines only the potential's lowest saddle for a stage, unless that fails. "], "molecules": {"Ni(Me-amd)2": {"spin": "singlet", "other_spins_over_it_kJ_mol": {"triplet": {"ωB97M-V": 24.0, "PW6B95-D3(BJ)": 24.0, "PBE0-D3(BJ)": 18.0, "r²SCAN-D4": 35.5}}, "reacting_bonds": ["C–H 1.11 Å, order 0.95"], "charges_e": ["Ni +0.18", "C -0.07"], "dipole_D": 0.03, "symmetry_number": 2}, "OH": {"spin": "doublet", "dipole_D": 1.75, "symmetry_number": 1}, "Ni(CH3NC(CH3)NCH2)(Me-amd)": {"spin": "doublet", "other_spins_over_it_kJ_mol": {"quartet": {"ωB97M-V": 36.3, "PW6B95-D3(BJ)": 34.2, "PBE0-D3(BJ)": 23.5, "r²SCAN-D4": 43.7}}, "charges_e": ["Ni +0.20"], "dipole_D": 2.96, "symmetry_number": 1}, "H2O": {"spin": "singlet", "reacting_bonds": ["O–H 0.96 Å, order 1.00"], "dipole_D": 2.05, "symmetry_number": 2}}, "reaction_enthalpy_at_298_K_kJ_mol": {"ωB97M-V": -147.7, "PW6B95-D3(BJ)": -149.4, "PBE0-D3(BJ)": -143.6, "r²SCAN-D4": -146.1, "range": "5.8 kJ/mol, 4% of their mean size", "signs": "agree"}, "of_which_zero_point_kJ_mol": -0.7, "reaction_entropy_at_298_K_J_mol_K": 19.9, "ωB97M-V_reaction_free_energy_at_1_bar_kJ_mol": {"100 °C": -155.4, "200 °C": -157.8, "300 °C": -160.3, "400 °C": -162.8}, "paths": [{"whole_spin": "doublet", "tries": 88, "path": "The lowest found. A lower one may exist.", "stages": [{"no_barrier": "On the potential the free reactants can fall together into the products' complex with no barrier. ωB97X-D3(BJ) single points at 19 places on that approach, from +9 to -141 kJ/mol over those molecules in their lowest spins, show none over 4 kJ/mol, though one between two of them wouldn't show, and that functional and basis tend to bind more than ωB97M-V does."}], "lowest_complexes_found": [{"what": "the products' complex", "enthalpy_over_the_free_reactants_at_298_K_kJ_mol": {"ωB97M-V": -175.0, "PW6B95-D3(BJ)": -172.3, "PBE0-D3(BJ)": -170.1, "r²SCAN-D4": -177.1, "range": "7.0 kJ/mol, 4% of their mean size", "signs": "agree"}, "entropy_at_298_K_J_mol_K": -124.9, "parting": ["C–H 3.36 Å, order 0.00"], "forming": ["O–H 0.97 Å, order 0.98"], "charge_on_the_first_reactants_atoms_e": 0.23, "spin_on_them": 1.0}, {"what": "the reactants' complex", "enthalpy_over_the_free_reactants_at_298_K_kJ_mol": {"ωB97M-V": -151.8, "PW6B95-D3(BJ)": -150.8, "PBE0-D3(BJ)": -156.4, "r²SCAN-D4": -198.5, "range": "47.7 kJ/mol, 29% of their mean size", "signs": "agree"}, "entropy_at_298_K_J_mol_K": -142.5, "parting": ["C–H 1.10 Å, order 0.95"], "forming": ["O–H 2.56 Å, order 0.00"], "other_bonds_between_the_two": ["Ni–O 1.81 Å, order 1.03"], "charge_on_the_first_reactants_atoms_e": 0.28, "spin_on_them": 0.97}]}], "rates": {"no_saddle": "The methods enter only by the reaction's free energy, so their agreement says nothing of the rate's error.", "°C": [100, 200, 300, 400], "log10_rate_constant_cm3_per_molecule_and_s": {"hard spheres": [-9.3, -9.2, -9.2, -9.1]}, "ωB97M-V_log10_chance_per_collision": [0.0, 0.0, 0.0, 0.0], "ωB97M-V_limited_at_300_°C_by": "the reactants' meeting, so this is only a ceiling, and the need to line up can make the real rate far lower"}, "doubts": ["Some of these results are doubtful; see the notes after them."], "notes_on_the_results": {"doubts": ["Ni(CH3NC(CH3)NCH2)(Me-amd) mixes spins (⟨S²⟩ is 0.88 in ωB97M-V, for 0.75), so one determinant describes it poorly, and nothing was projected out."]}, "run_times": ["search over shapes, conformers and spins, with the learned potential OrbMol-v2, 2 runs (30 to 31 atoms): 242 to 342 s each on 16 vCPUs (AMD EPYC).", "ωB97X-D3(BJ) relaxations and vibrations, and single points in four functionals, in PySCF, 2 runs (30 to 31 atoms): 16,177 to 18,998 s each on 16 vCPUs (AMD EPYC).", "search over shapes, conformers and spins, with the learned potential OrbMol-v2, 2 runs (2 to 3 atoms): 9 to 13 s each on 4 vCPUs (Intel Xeon).", "ωB97X-D3(BJ) relaxations and vibrations, and single points in four functionals, in PySCF, 2 runs (2 to 3 atoms): 7 to 18 s each on 4 vCPUs (AMD EPYC).", "search for a reaction's path, with the learned potential OrbMol-v2 (33 atoms): 1,879 s on 16 vCPUs (AMD EPYC).", "ωB97X-D3(BJ) single points along a path, in PySCF (33 atoms): 11,574 s on 16 vCPUs (AMD EPYC).", "ωB97X-D3(BJ) relaxation of a complex, its vibrations, and single points in four functionals, in PySCF, 2 runs (33 atoms): 12,256 to 17,538 s each on 16 vCPUs (AMD EPYC, Intel Xeon)."]}